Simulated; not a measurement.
{"film": "amorphous In–Ga–Zn oxide (In:Ga:Zn = 3:1:2)", "defect": "an added H₂ molecule", "series": "H₂ molecules in amorphous In–Ga–Zn oxide (In:Ga:Zn = 3:1:2), from site to site", "method": "Plane-wave PAW DFT in our DFT code, at the one k-point (¼, ¼, ¼) and at the film's own fixed lattice. r²SCAN found the structures, with the middle of a smooth cutoff at 330 eV in the searches and then at 540 eV. HSE06, DD-PBE0 and HISS are single points at those structures, at 510 eV. DD-PBE0 has 1/ε∞ = 0.26 of exact exchange, by the film's calculated ε∞, and HISS is a double range-separated hybrid. An even number of electrons was relaxed without spin, and then tested for a lower magnetic state in r²SCAN, but in the hybrids only at saddles with a narrow gap. \"HSE06, relaxed\" is no single point, but has each structure converged again in HSE06. At each charge DFT relaxed starting structures about the site, and for a full shell that stayed there a learned potential proposed more. The lowest form at the site was taken, which needn't be the lowest in the cell. Where hops were searched, it then settled, step by step, into any lower minimum that it reaches with its electrons kept, either over less than 0.2 eV or, if that minimum is no hop away, by a way no higher than its lowest hop. Values are for the settled form unless they say otherwise. Only intact H₂ was searched, and a split pair may lie lower. Its turning is treated as a harmonic vibration, which is crude in a wide void. A hop moves an O or H by over 1.5 Å to another site, or changes what an H is bonded to. It keeps any trapped electrons at every minimum and saddle on its way, and in r²SCAN has a barrier back of at least 0.15 eV. Its barrier is r²SCAN's highest saddle over the start, with no zero-point energy or correction for images. Where it has several, those within 0.1 eV of that one were tested too, and some lower ones, as where its prefactor is large. Its rate adds the waiting time over any of them that lengthens the wait by a quarter or more in some method. An untested one may still be the slowest. A rate is along that one way, and counts no time in any minimum but the start. A hop's end may fall further. A single hop may be undone, so these aren't the activation energies of diffusion. Climbing-image nudged elastic bands (NEBs) ran towards the likeliest neighbouring minima. A saddle was sought at each hump, and any that converged was relaxed down both sides, until saddles, or NEBs with no hump, joined the two ends, or a few rounds had run. The lowest hops found are given, with each sort of end in turn. Rates are from harmonic transition-state theory with quantum modes and no thermal expansion, times Skodje and Truhlar's tunnelling factor for a parabolic barrier. A prefactor is one saddle's rate divided by exp(−barrier/kT), so it includes the zero-point energy, which the barrier leaves out. Every method's rate has r²SCAN's prefactor, in which any other mode within 15 cm⁻¹ of zero counts as 15. The modes are the whole cell's, at the lower cutoff. Structures and charges are r²SCAN's. In, Ga and Zn count as bonded to O within 2.65, 2.35 and 2.5 Å, and to H within 2.45, 2.2 and 2.25. A bond to O is broken or made if it passes that by 0.15 Å on both sides. Coordinates are in Å from the O, the vacant site, the H or the middle of two H.", "film's_making": "The film is modelled by 7 cubic, periodic and stoichiometric cells of 168 atoms, with no surface and no hydrogen of their own. A learned potential cooled each from a melt, at 10 K/ps from 1,900 to 700 K, at no pressure. 1 more of this film's cells was dropped for beginning to crystallise. r²SCAN relaxed the cells to zero pressure, though a cube keeps a shear stress of about 1 GPa, and aged them: it put a vacancy (neutral, and +2) or a proton at each O, or a hydride beside each metal atom, relaxed, undid that and relaxed again, and kept any form that was over 0.04 eV lower with no O–O or metal–metal bond. A wider search can still find lower ones. A sputtered or ALD film isn't made so, and its structure may differ.", "known_errors": "At 34 sites r²SCAN's search was repeated with twice the effort and another seed. Of their 50 lowest barriers, 37 stayed within 0.05 eV. The rest moved by a median of 24%, and three several-fold, mostly as the defect began in another form. At the full cutoff and with opposite finite differences, 12 hops' r²SCAN prefactors moved by 0.08 of a decade (root mean square; 20%), but the harmonic approximation itself wasn't tested. Converged again in cells eight times as large, in r²SCAN at the lower cutoff, 61 barriers moved by 0.10 eV (root mean square; 12% of their mean), and most where the defect rearranges the film widely. Nine more had saddles whose filled level lay over r²SCAN's conduction edge or within 0.3 eV of it, and at least four of those ionised. Even with their electrons kept at the defect, the nine fell by 25% on average (17% in HSE06 at those structures), and two by over 75%. At the same structures, 31 r²SCAN barriers differed in VASP by 0.05 eV (root mean square; 6%). Against the RPA at the same structures, 36 barriers of defects with H were on average 12% lower in r²SCAN, and 7 to 8% in HSE06 and DD-PBE0, while HISS's scattered by 12%. For 24 of bare vacancies, the root mean square difference was 5% in HSE06 and DD-PBE0, 10% in r²SCAN and 14% in HISS.", "lab_check": "We found no measured barrier or rate that is known to be this defect's, so these values are unchecked. Models of films' anneals and transistors' drift that were built on like calculations have missed their tests against measurements.", "cell": {"atoms": "In36 Ga12 Zn24 O96", "side_Å": 12.89, "film's_density_g/cm³": 6.19}, "site": "cell 7, site 144, an O that was chosen beside its cell's widest void", "charges": [{"charge": "0", "start": {"hydrogen_is": "one H on metal and a hydroxyl", "hydrogen": [{"nearest_O_Å": 0.979, "next_O_Å": 2.63, "between_those_O_Å": 2.92, "nearest_O's_metals": "Ga at 1.90 Å (4 O), Zn at 2.20 Å (4 O), In at 2.34 Å (6 O)", "other_H_Å": 1.875, "Bader_charge_e": 0.58}, {"nearest_O_Å": 2.78, "its_metals": "Zn at 1.64 Å (3 O), Zn at 1.90 Å (4 O)", "other_H_Å": 1.875, "Bader_charge_e": -0.45}]}, "search": "99 relaxations at neighbouring places, 70 NEBs and 82 saddles", "hops": [{"hop": "the proton moves to another O", "saddles_on_the_way": 2, "at_the_highest": "a rearrangement on the way", "places_move,_whichever_atoms_take_them,_by_Å": {"the hydroxyl's O": 3.22, "the proton": 4.34, "the hydride": 0.01}, "film's_change": {"furthest_move": "O by 0.86 Å", "move_over_0.5_Å": "2 O and 2 In", "bonds_broken": "4 In–O and 1 Zn–O", "bonds_made": "2 In–O and 1 Zn–O"}, "saddle": {"its_unstable_mode_moves_most": "H", "hydrogen": [{"nearest_O_Å": 0.961, "next_O_Å": 2.34, "between_those_O_Å": 2.78, "nearest_O's_metals": "Ga at 1.84 Å (4 O), In at 2.19 Å (6 O)", "other_H_Å": 3.211, "Bader_charge_e": 0.57}, {"nearest_O_Å": 2.746, "its_metals": "Zn at 1.64 Å (3 O), Zn at 1.71 Å (3 O)", "other_H_Å": 3.211, "Bader_charge_e": -0.4}], "atoms_within_3.5_Å_of_the_moving_H_xyz": "H 0.00 0.00 0.00; O -0.95 0.07 -0.12; Zn 1.93 1.15 -0.28; O 0.53 -2.28 -0.06; Ga -1.79 1.67 0.23; O 1.80 -0.09 -1.74; In -1.52 -1.99 0.38; O 1.80 1.23 1.72; Ga 1.63 -1.91 -1.52; O 0.86 2.81 -0.77; O -1.04 -1.64 2.39; H -1.10 0.27 -3.00; O -0.94 2.91 1.37", "imaginary_wavenumber_cm⁻¹": 392}, "end": {"hydrogen_is": "one H on metal and a hydroxyl", "hydrogen": [{"nearest_O_Å": 0.991, "next_O_Å": 1.8, "between_those_O_Å": 2.72, "nearest_O's_metals": "In at 2.15 Å (6 O), In at 2.24 Å (6 O), In at 2.25 Å (6 O)", "other_H_Å": 6.146, "Bader_charge_e": 0.62}, {"nearest_O_Å": 2.74, "its_metals": "Zn at 1.65 Å (3 O), Zn at 1.71 Å (3 O)", "other_H_Å": 6.146, "Bader_charge_e": -0.4}]}, "end_over_the_start_eV": {"r²SCAN": 0.06, "HSE06": 0.08, "DD-PBE0": 0.09, "HISS": 0.15, "HSE06, relaxed": 0.07}, "barrier_eV": {"r²SCAN": 0.57, "HSE06": 0.58, "DD-PBE0": 0.58, "HISS": 0.61, "HSE06, relaxed": 0.57}, "barrier's_range_across_methods": {"eV": 0.05, "percent_of_their_mean": 8}, "zero-point_change_eV": -0.02, "other_saddles_that_slow_it": [{"over_r²SCAN's_highest_eV": {"r²SCAN": -0.01, "HSE06": 0.08, "DD-PBE0": 0.09, "HISS": 0.22}, "imaginary_wavenumber_cm⁻¹": 1121, "zero-point_change_eV": -0.13, "prefactor_THz": {"100 °C": 1200.0, "250 °C": 280.0, "400 °C": 140.0}}], "rates": {"100 °C": {"prefactor_THz": 13.0, "log10_of_the_rate_per_second": {"r²SCAN": 5.5, "HSE06": 5.3, "DD-PBE0": 5.2, "HISS": 3.8, "HSE06, relaxed": 5.3}, "range_in_decades": 1.7, "H's_rate_over_D's": 1.3}, "250 °C": {"prefactor_THz": 14.0, "log10_of_the_rate_per_second": {"r²SCAN": 7.7, "HSE06": 7.5, "DD-PBE0": 7.4, "HISS": 6.4, "HSE06, relaxed": 7.5}, "range_in_decades": 1.3, "H's_rate_over_D's": 1.4}, "400 °C": {"prefactor_THz": 14.0, "log10_of_the_rate_per_second": {"r²SCAN": 8.9, "HSE06": 8.7, "DD-PBE0": 8.6, "HISS": 7.8, "HSE06, relaxed": 8.7}, "range_in_decades": 1.0, "H's_rate_over_D's": 1.4}}, "notes": ["Its rates, and H's over D's (in r²SCAN), count the other saddle given too, while the barrier and the prefactor beside them are those of r²SCAN's highest alone. A height over it is from single points at both saddles, as the search left them, with spin tested only at a narrow gap. Relaxed HSE06 takes HSE06's."]}, {"hop": "from one H on metal and a hydroxyl to H₂", "saddles_on_the_way": 2, "at_the_highest": "a rearrangement on the way", "H_moves_Å": [0.87, 0.46], "film's_change": {"furthest_move": "Zn by 0.39 Å", "bonds_broken": "1 In–O", "bonds_made": "1 In–O"}, "saddle": {"its_unstable_mode_moves_most": "O", "hydrogen": [{"nearest_O_Å": 2.132, "other_H_Å": 0.758, "Bader_charge_e": 0.06}, {"nearest_O_Å": 2.419, "its_metals": "Zn at 2.18 Å (4 O)", "other_H_Å": 0.758, "Bader_charge_e": -0.08}], "moving_O's_metals": "Zn at 1.91 Å (4 O), In at 2.20 Å (6 O), In at 2.26 Å (6 O)", "atoms_within_3.5_Å_of_the_moving_O_xyz": "O 0.00 0.00 0.00; Zn -0.62 0.54 1.73; In -0.44 1.44 -1.60; In 0.78 -1.80 -1.12; H 1.37 -0.31 1.97; Zn 2.42 0.96 0.07; O 0.30 -0.36 -2.70; In -2.46 -1.20 -0.58; O 2.59 -0.66 -0.94; O -1.97 -0.95 1.92; O -2.50 0.92 -1.19; O 1.59 2.01 -1.57; H 1.43 -0.06 2.68; O -2.18 1.68 1.56; O -1.16 -2.65 -1.32; O 0.77 -3.38 0.40", "imaginary_wavenumber_cm⁻¹": 109}, "end": {"hydrogen_is": "H₂", "hydrogen": [{"nearest_O_Å": 1.883, "its_metals": "Zn at 2.07 Å (3 O)", "other_H_Å": 0.791, "Bader_charge_e": 0.18}, {"nearest_O_Å": 2.646, "its_metals": "Zn at 1.81 Å (3 O)", "other_H_Å": 0.791, "Bader_charge_e": -0.17}]}, "end_over_the_start_eV": {"r²SCAN": 0.61, "HSE06": 0.66, "DD-PBE0": 0.66, "HISS": 0.63, "HSE06, relaxed": 0.65}, "barrier_eV": {"r²SCAN": 0.77, "HSE06": 0.78, "DD-PBE0": 0.79, "HISS": 0.75, "HSE06, relaxed": 0.78}, "barrier's_range_across_methods": {"eV": 0.03, "percent_of_their_mean": 4}, "zero-point_change_eV": -0.09, "other_saddles_that_slow_it": [{"over_r²SCAN's_highest_eV": {"r²SCAN": -0.1, "HSE06": -0.09, "DD-PBE0": -0.08, "HISS": -0.04}, "imaginary_wavenumber_cm⁻¹": 303, "zero-point_change_eV": -0.08, "prefactor_THz": {"100 °C": 100.0, "250 °C": 56.0, "400 °C": 42.0}}], "rates": {"100 °C": {"prefactor_THz": 130.0, "log10_of_the_rate_per_second": {"r²SCAN": 3.7, "HSE06": 3.5, "DD-PBE0": 3.5, "HISS": 3.8, "HSE06, relaxed": 3.6}, "range_in_decades": 0.3, "H's_rate_over_D's": 1.5}, "250 °C": {"prefactor_THz": 86.0, "log10_of_the_rate_per_second": {"r²SCAN": 6.5, "HSE06": 6.3, "DD-PBE0": 6.3, "HISS": 6.5, "HSE06, relaxed": 6.4}, "range_in_decades": 0.2, "H's_rate_over_D's": 1.3}, "400 °C": {"prefactor_THz": 73.0, "log10_of_the_rate_per_second": {"r²SCAN": 8.0, "HSE06": 7.9, "DD-PBE0": 7.8, "HISS": 7.9, "HSE06, relaxed": 7.9}, "range_in_decades": 0.2, "H's_rate_over_D's": 1.2}}, "notes": ["Its rates, and H's over D's (in r²SCAN), count the other saddle given too, while the barrier and the prefactor beside them are those of r²SCAN's highest alone. A height over it is from single points at both saddles, as the search left them, with spin tested only at a narrow gap. Relaxed HSE06 takes HSE06's."]}, {"hop": "the proton moves to another O", "saddles_on_the_way": 2, "places_move,_whichever_atoms_take_them,_by_Å": {"the hydroxyl's O": 2.78, "the proton": 1.91, "the hydride": 0.94}, "film's_change": {"furthest_move": "O by 0.80 Å", "move_over_0.5_Å": "2 O", "bonds_broken": "3 In–O and 1 Zn–O", "bonds_made": "2 In–O and 1 Zn–O"}, "saddle": {"its_unstable_mode_moves_most": "H", "hydrogen": [{"nearest_O_Å": 1.353, "next_O_Å": 2.54, "between_those_O_Å": 2.95, "nearest_O's_metals": "Ga at 1.87 Å (4 O), Zn at 1.98 Å (4 O), In at 2.28 Å (5 O)", "its_metals": "Zn at 1.94 Å (3 O)", "other_H_Å": 0.926, "Bader_charge_e": 0.34}, {"nearest_O_Å": 2.265, "its_metals": "Zn at 1.65 Å (3 O)", "other_H_Å": 0.926, "Bader_charge_e": -0.31}], "atoms_within_3.5_Å_of_the_moving_H_xyz": "H 0.00 0.00 0.00; H 0.28 -0.85 -0.24; O -0.20 1.21 0.58; Zn -0.91 -1.02 -1.37; Ga 0.20 0.50 2.26; Zn 1.36 1.99 -0.34; O 1.28 -0.91 2.00; O -2.24 0.39 -1.31; In -2.42 1.69 0.31; O 2.26 1.22 -1.86; O 0.04 -1.27 -2.96; Zn 1.83 -0.40 -2.73; O 2.67 1.75 1.16; O -1.58 -2.38 1.98; O -2.35 -2.32 -1.12", "imaginary_wavenumber_cm⁻¹": 566}, "end": {"hydrogen_is": "one H on metal and a hydroxyl", "hydrogen": [{"nearest_O_Å": 1.018, "next_O_Å": 2.54, "between_those_O_Å": 2.9, "nearest_O's_metals": "Ga at 1.91 Å (4 O), Zn at 2.05 Å (4 O), In at 2.43 Å (6 O)", "other_H_Å": 1.382, "Bader_charge_e": 0.54}, {"nearest_O_Å": 2.37, "its_metals": "Zn at 1.56 Å (3 O)", "other_H_Å": 1.382, "Bader_charge_e": -0.39}]}, "end_over_the_start_eV": {"r²SCAN": 0.72, "HSE06": 0.7, "DD-PBE0": 0.7, "HISS": 0.71, "HSE06, relaxed": 0.69}, "barrier_eV": {"r²SCAN": 0.9, "HSE06": 0.92, "DD-PBE0": 0.93, "HISS": 0.94, "HSE06, relaxed": 0.91}, "barrier's_range_across_methods": {"eV": 0.04, "percent_of_their_mean": 4}, "zero-point_change_eV": -0.07, "rates": {"100 °C": {"prefactor_THz": 33.0, "log10_of_the_rate_per_second": {"r²SCAN": 1.3, "HSE06": 1.1, "DD-PBE0": 1.0, "HISS": 0.8, "HSE06, relaxed": 1.2}, "range_in_decades": 0.5, "H's_rate_over_D's": 2.5}, "250 °C": {"prefactor_THz": 18.0, "log10_of_the_rate_per_second": {"r²SCAN": 4.6, "HSE06": 4.4, "DD-PBE0": 4.3, "HISS": 4.2, "HSE06, relaxed": 4.4}, "range_in_decades": 0.4, "H's_rate_over_D's": 2.0}, "400 °C": {"prefactor_THz": 13.0, "log10_of_the_rate_per_second": {"r²SCAN": 6.3, "HSE06": 6.2, "DD-PBE0": 6.1, "HISS": 6.0, "HSE06, relaxed": 6.3}, "range_in_decades": 0.3, "H's_rate_over_D's": 1.8}}}]}], "note_on_the_runs": "A run of rough relaxations has up to four, with the time of all and the steps of the longest.", "run_times": ["rough r²SCAN relaxations of a search, in our DFT code, 27 runs (170 atoms): 110 to 719 s each on 8 vCPUs (AMD EPYC, Intel Xeon).", "rough r²SCAN bands, with their saddles and descents, in our DFT code, 70 runs (170 atoms): 110 to 2,671 s each on 8 vCPUs (AMD EPYC, Intel Xeon).", "r²SCAN saddle search and single point, in our DFT code, 3 runs (170 atoms): 260 to 366 s each on 8 vCPUs (AMD EPYC).", "single points in HSE06, DD-PBE0, HISS, with the search for lower states, in our DFT code, 6 runs (170 atoms): 38 to 56 s each on one H200.", "HSE06 saddle search and single point, in our DFT code, 3 runs (170 atoms): 37 to 41 s each on one H200.", "r²SCAN relaxation and single point, in our DFT code, 3 runs (170 atoms): 233 to 317 s each on 8 vCPUs (AMD EPYC).", "HSE06 relaxation and single point, in our DFT code, 3 runs (170 atoms): 24 to 29 s each on one H200.", "the whole cell's rough r²SCAN force constants, by finite differences, in our DFT code, 4 runs (170 atoms): 191 to 275 s each on one H200.", "the whole cell's rough r²SCAN force constants, by finite differences, in our DFT code, 2 runs (170 atoms): 217 to 282 s each on one H100.", "single points in r²SCAN, HSE06, DD-PBE0, HISS, with the search for lower states, in our DFT code, 4 runs (170 atoms): 41 to 52 s each on one H100."]}